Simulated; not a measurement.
{"material": "Fm-3m CrN(100) on Fm-3m BaS(100)", "family": "junctions of semiconductors and insulators", "design": {"substrate": "BaS", "film": "CrN", "fit": 1}, "method": "One abrupt interface between two stoichiometric slabs in vacuum, at 0 K, with the film strained to the substrate. Indices are on the axes of each space group's standard setting. Each crystal was relaxed beforehand in r²SCAN+rVV10 in VASP. The learned potential PET-MAD ranked its faces and endings, and with D3 chose the arrangement, and but for magnetic metals and some other magnets set the film's thinning and inner displacements and each slab's far face, which DFT holds as they are. r²SCAN+rVV10 in our DFT code (PAW, 480 eV, dipole correction) relaxed up to 6 Å on each side of the interface, and the same atoms of each slab alone, for up to three pairs of endings. The values are those of the pair with the highest work of separation less the cost of its two cuts, which is the potential's less what the bare slabs gain in DFT. Band edges are those of the unstrained bulk crystals in HSE06, plus any spin–orbit shift from r²SCAN in VASP, lined up by the atoms' potentials in each slab's middle, and followed to the interface along any field there.", "check_against_measurements": {"summary": "The valence offsets were compared with published measurements on 103 pairs, whatever face was measured, and the conduction offsets on 40, many of them derived from measured gaps. They were 0.91 and 0.93 eV off (root mean square). Half of the valence offsets were within 0.38 eV, but 19 missed by over 1 eV, and the worst by 3.9 eV. Sorted afterwards, those with a face that is said to be made neutral by a partly filled plane, or with a warning of a field, did no better than predicting no change, and those with a gap of over 6 eV were about 1.2 eV off. The work and the dipole are unchecked. About a fifth of the library was added after this comparison: most of its magnets, ordered alloys and semimetals, every crystal of over 24 atoms, and those with Pr, Nd or a noble gas.", "properties": {"valence offset": {"bar": "missed, with a mean error in a change of 0.92 eV, against a bar of 0.35 and 1.76 for predicting no change", "least_change_taken_as_resolved": "0.95 eV"}, "conduction offset": {"bar": "missed, with a mean error in a change of 0.70 eV, against a bar of 0.35 and 1.42 for predicting no change", "least_change_taken_as_resolved": "0.95 eV"}}}, "known_limit": "Our DFT code often warns that a k-mesh, which is shifted off Γ, lacks the crystal's symmetry. For 107 bulk crystals with that warning, the HSE06 gaps were within 0.1 eV of VASP's. Its effect on the slabs is untested.", "warnings": ["Real CrN has another antiferromagnetic order than this one.", "HSE06 can miss a magnet's gap by over 1 eV. It makes those of iron(III)'s and chromium(III)'s oxides too wide, and those of manganese(II)'s compounds too narrow.", "Nothing tests how far the two crystals would react in time, or whether this interface could be grown. Other faces, endings or oxygen contents can give very different values."], "caution": "Some of these results are doubtful; see the notes after them.", "substrate": {"formula": "BaS", "space_group": "Fm-3m", "lattice_lengths_A": [6.388, 6.388, 6.388], "face": "(100)", "cells_in_the_ending": 1, "outer_planes_before_relaxing": "BaS, BaS at 3.2 Å", "on_the_relaxed_bare_face": "each element's outermost atom lies at a depth of 0.0 Å for Ba and 0.0 Å for S", "hse06_gap_eV": 3.07, "r2scan_rvv10_gap_without_spin_orbit_coupling_eV": 2.5, "spin_orbit_coupling_included": true, "bare_ionisation_energy_eV": 4.92, "bare_electron_affinity_eV": 1.86}, "film": {"formula": "CrN", "space_group": "Fm-3m", "lattice_lengths_A": [4.15, 4.15, 4.15], "face": "(100)", "cells_in_the_ending": 1, "outer_planes_before_relaxing": "Cr₂N₂, Cr₂N₂ at 2.1 Å", "on_the_relaxed_bare_face": "each element's outermost atom lies at a depth of 0.0 Å for N and 0.1 Å for Cr", "space_group_note": "The group is that without the spins. The cell was relaxed in a magnetic order of lower symmetry.", "note": "The lattice lengths are the unstrained crystal's, and the bare levels the strained film's.", "hse06_gap_eV": 1.62, "r2scan_rvv10_gap_without_spin_orbit_coupling_eV": 0.29, "spin_orbit_coupling_included": false, "bare_ionisation_energy_eV": 4.8, "bare_electron_affinity_eV": 3.18}, "fit": "5 cells of CrN(100) on 4 of BaS(100), with [01-3] along [001], in 81.6 Å² and 268 atoms; the film is strained by −0.9% and −4.3% in the plane and +2.9% along its normal", "values": {"valence_offset_eV": 1.08, "conduction_offset_eV": -0.37, "work_of_separation_J_per_m2": 0.7, "shortest_distance_across_A": 2.58, "interface_dipole_eV": 0.95, "alignment": "straddling (type I), with the lower conduction edge in CrN and the higher valence edge in CrN"}, "standard_errors": {}, "definitions": {"valence_offset_eV": "The film's valence edge less the substrate's.", "conduction_offset_eV": "The film's conduction edge less the substrate's.", "work_of_separation_J_per_m2": "The energy to part the interface into two relaxed slabs, with the film still strained.", "shortest_distance_across_A": "The shortest distance between an atom of the substrate and one of the film.", "interface_dipole_eV": "How far joining raises the film's levels against the substrate's, from where a common vacuum level puts them."}, "search": ["the learned potential PET-MAD, with D3's dispersion, relaxed 32 placings, and has a work of separation of 0.50 J/m² for this one", "BaS ends, before relaxing and in one cell of its face, in BaS, BaS at 3.2 Å", "CrN ends, before relaxing and in one cell of its face, in Cr₂N₂, Cr₂N₂ at 2.1 Å", "the potential has no spin, and was given Al in place of Cr", "in the search, magnetic CrN kept its bulk's structure throughout"], "other_endings": [], "bonding": "shortest distance across 2.58 Å (Cr–S, the film's atom first); contacts within 1.17 times their covalent radii and 0.7 Å of both atoms' shortest: Cr–S 2.5 per nm² at 2.58 Å, N–Ba 7.4 per nm² at 3.06–3.19 Å, Cr–Ba 9.8 per nm² at 3.24–3.47 Å", "magnetism": ["bulk CrN is antiferromagnetic, with 2.8 µB on Cr, which came lowest from 3 collinear starts in VASP's r²SCAN before it was relaxed, by 23 meV for each magnetic atom; longer and non-collinear orders weren't tried, and the real crystal's may differ", "in our DFT code's spheres, which differ from VASP's, its magnetic atoms nearest the interface have 2.2 to 2.4 µB on Cr, against 2.2 µB on Cr at the bare face; inside the slab they have 2.3 µB on Cr", "CrN's cells are counted as magnetic ones, and its slab's moments needn't cancel", "with spins started as in the bulk, the joined cell has 0.0 µB, and its parts 0.0"], "moments_of_the_structures_atoms_bohr_magnetons": [-0.0, -0.0, -0.0, -0.0, -0.0, -0.0, -0.0, -0.0, -0.0, -0.0, -0.0, -0.01, 0.0, -0.0, -0.0, 0.0, 0.0, -0.0, -0.0, 0.0, 0.0, -0.0, 0.0, 0.02, 0.0, -0.0, 0.0, 0.0, 0.0, -0.0, 0.0, 0.0, 0.0, 0.0, 0.0, 0.01, -0.0, 0.0, 0.0, -0.0, -0.0, 0.0, 0.0, -0.0, -0.0, 0.0, -0.0, -0.02, 2.33, -0.01, -2.33, 0.01, 2.28, 0.04, -2.28, -0.04, 2.3, -0.0, -2.3, 0.0, 2.3, -0.0, -2.3, 0.0, 2.3, 0.0, -2.3, -0.0, 2.3, -0.0, -2.3, 0.0, 2.3, 0.0, -2.3, -0.0, 2.29, 0.01, -2.28, -0.01, 2.28, 0.0, -2.26, 0.0, 2.21, -0.03, -2.25, 0.03, 2.17, -0.0, -2.23, 0.01, 2.33, -0.01, -2.33, 0.01, 2.28, 0.04, -2.28, -0.04, 2.3, -0.0, -2.3, 0.0, 2.3, -0.0, -2.3, 0.0, 2.3, 0.0, -2.3, -0.0, 2.3, 0.0, -2.3, 0.0, 2.3, 0.0, -2.3, -0.0, 2.29, 0.01, -2.29, -0.0, 2.27, -0.0, -2.28, 0.01, 2.22, -0.02, -2.24, 0.03, 2.37, -0.0, -2.24, -0.0, 2.33, -0.01, -2.33, 0.01, 2.28, 0.04, -2.28, -0.04, 2.3, -0.0, -2.3, 0.0, 2.3, -0.0, -2.3, 0.0, 2.3, 0.0, -2.3, -0.0, 2.3, 0.0, -2.3, 0.0, 2.3, 0.0, -2.3, -0.0, 2.28, 0.01, -2.29, -0.01, 2.26, -0.0, -2.28, -0.0, 2.21, -0.03, -2.21, 0.03, 2.23, -0.01, -2.19, 0.0, 2.33, -0.01, -2.33, 0.01, 2.28, 0.04, -2.28, -0.04, 2.3, -0.0, -2.3, 0.0, 2.3, -0.0, -2.3, 0.0, 2.3, 0.0, -2.3, -0.0, 2.3, -0.0, -2.3, -0.0, 2.3, 0.0, -2.3, -0.0, 2.29, 0.0, -2.29, -0.01, 2.28, -0.0, -2.28, 0.0, 2.25, -0.03, -2.22, 0.02, 2.24, 0.01, -2.17, 0.0, 2.33, -0.01, -2.33, 0.01, 2.28, 0.04, -2.28, -0.04, 2.3, -0.0, -2.3, 0.0, 2.3, -0.0, -2.3, 0.0, 2.3, 0.0, -2.3, -0.0, 2.3, -0.0, -2.3, -0.0, 2.3, 0.0, -2.3, -0.0, 2.29, 0.01, -2.29, -0.01, 2.28, -0.01, -2.27, 0.0, 2.24, -0.03, -2.21, 0.03, 2.19, -0.0, -2.37, 0.0], "structure": {"cell_A": [[4.517, 4.517, 0.0], [-9.034, 9.034, 0.0], [0.0, 0.0, 53.76]], "symbols": "Ba S Ba S Ba S Ba S Ba S Ba S Ba S Ba S Ba S Ba S Ba S Ba S Ba S Ba S Ba S Ba S Ba S Ba S Ba S Ba S Ba S Ba S Ba S Ba S Cr N Cr N Cr N Cr N Cr N Cr N Cr N Cr N Cr N Cr N Cr N Cr N Cr N Cr N Cr N Cr N Cr N Cr N Cr N Cr N Cr N Cr N Cr N Cr N Cr N Cr N Cr N Cr N Cr N Cr N Cr N Cr N Cr N Cr N Cr N Cr N Cr N Cr N Cr N Cr N Cr N Cr N Cr N Cr N Cr N Cr N Cr N Cr N Cr N Cr N Cr N Cr N Cr N Cr N Cr N Cr N Cr N Cr N Cr N Cr N Cr N Cr N Cr N Cr N Cr N Cr N Cr N Cr N Cr N Cr N Cr N Cr N Cr N Cr N Cr N Cr N Cr N Cr N Cr N Cr N Cr N Cr N Cr N Cr N Cr N Cr N Cr N Cr N Cr N Cr N Cr N Cr N Cr N Cr N Cr N Cr N Cr N Cr N Cr N Cr N Cr N Cr N Cr N Cr N Cr N Cr N Cr N Cr N Cr N Cr N", "substrate_atoms": 48, "positions_from_the_learned_potential_A": [[-2.26, 6.78, 6.63], [-4.51, 4.52, 6.64], [-4.51, 4.52, 9.77], [-2.26, 6.78, 9.76], [-2.26, 6.78, 12.98], [-4.52, 4.52, 12.98], [-4.52, 4.52, 16.17], [-2.26, 6.78, 16.17], [-2.27, 6.77, 19.36], [-0.01, 9.03, 19.38], [-4.51, 4.52, 22.51], [-2.31, 6.77, 22.48], [-6.77, 6.78, 6.63], [-4.51, 9.04, 6.64], [-4.51, 9.04, 9.77], [-6.77, 6.78, 9.76], [-2.26, 11.29, 12.98], [-4.52, 9.03, 12.98], [-4.52, 9.03, 16.17], [-2.26, 11.29, 16.17], [-2.26, 11.29, 19.4], [-4.53, 9.04, 19.38], [-4.55, 9.02, 22.52], [-6.76, 6.79, 22.56], [-6.77, 11.29, 6.63], [-9.03, 9.04, 6.64], [0.0, 0.0, 9.77], [2.26, 2.26, 9.76], [2.26, 2.26, 12.98], [0.0, 0.0, 12.98], [0.0, 0.0, 16.17], [2.26, 2.26, 16.17], [2.25, 2.26, 19.36], [4.51, 4.51, 19.38], [-9.03, 9.04, 22.51], [2.21, 2.25, 22.48], [-2.26, 2.26, 6.63], [0.0, 4.52, 6.64], [0.0, 4.52, 9.77], [-2.26, 2.26, 9.76], [2.26, 6.78, 12.98], [0.0, 4.52, 12.98], [0.0, 4.52, 16.17], [2.26, 6.78, 16.17], [2.26, 6.77, 19.4], [-0.01, 4.52, 19.38], [-0.03, 4.51, 22.52], [-2.24, 2.27, 22.57], [-0.11, 2.98, 47.13], [1.7, 2.08, 47.13], [2.6, 3.89, 47.13], [-1.01, 1.17, 47.13], [1.79, 2.11, 45.0], [2.7, 3.92, 45.0], [-0.92, 1.21, 45.0], [-0.01, 3.01, 45.0], [2.8, 3.95, 42.87], [-0.82, 1.24, 42.87], [0.09, 3.05, 42.87], [1.89, 2.14, 42.87], [-0.72, 1.27, 40.73], [0.18, 3.08, 40.73], [1.99, 2.18, 40.73], [2.89, 3.98, 40.73], [0.28, 3.11, 38.6], [2.09, 2.21, 38.6], [2.99, 4.02, 38.6], [-0.62, 1.31, 38.6], [2.19, 2.24, 36.47], [3.09, 4.05, 36.47], [-0.52, 1.34, 36.47], [0.38, 3.15, 36.47], [3.19, 4.08, 34.34], [-0.43, 1.37, 34.34], [0.48, 3.18, 34.34], [-6.75, 11.31, 34.34], [-0.33, 1.4, 32.21], [0.58, 3.21, 32.21], [-6.65, 11.34, 32.21], [3.29, 4.11, 32.21], [0.67, 3.24, 30.08], [-6.55, 11.37, 30.08], [3.38, 4.15, 30.08], [-0.23, 1.44, 30.08], [-6.45, 11.41, 27.94], [3.48, 4.18, 27.94], [-0.13, 1.47, 27.94], [0.77, 3.28, 27.94], [3.58, 4.21, 25.81], [-0.03, 1.5, 25.81], [-7.26, 9.63, 25.81], [-6.36, 11.44, 25.81], [-1.01, 5.69, 47.13], [0.79, 4.79, 47.13], [1.7, 6.6, 47.13], [-1.92, 3.89, 47.13], [0.89, 4.82, 45.0], [1.79, 6.63, 45.0], [-1.82, 3.92, 45.0], [-0.92, 5.72, 45.0], [1.89, 6.66, 42.87], [-1.72, 3.95, 42.87], [-0.82, 5.76, 42.87], [0.99, 4.85, 42.87], [-1.62, 3.98, 40.73], [-0.72, 5.79, 40.73], [1.09, 4.89, 40.73], [1.99, 6.69, 40.73], [-0.62, 5.82, 38.6], [1.19, 4.92, 38.6], [2.09, 6.73, 38.6], [-1.53, 4.02, 38.6], [1.28, 4.95, 36.47], [2.19, 6.76, 36.47], [-1.43, 4.05, 36.47], [-0.52, 5.86, 36.47], [-2.23, 2.27, 34.34], [-1.33, 4.08, 34.34], [-0.43, 5.89, 34.34], [1.38, 4.98, 34.34], [-1.23, 4.11, 32.21], [-0.33, 5.92, 32.21], [1.48, 5.02, 32.21], [-2.13, 2.31, 32.21], [-0.23, 5.95, 30.08], [1.58, 5.05, 30.08], [-2.04, 2.34, 30.08], [-1.13, 4.15, 30.08], [1.68, 5.08, 27.94], [-1.94, 2.37, 27.94], [-1.03, 4.18, 27.94], [-0.13, 5.99, 27.94], [-1.84, 2.41, 25.81], [-0.94, 4.21, 25.81], [0.87, 3.31, 25.81], [1.77, 5.12, 25.81], [-1.92, 8.4, 47.13], [-0.11, 7.5, 47.13], [-3.72, 4.79, 47.13], [-2.82, 6.6, 47.13], [-0.01, 7.53, 45.0], [-3.63, 4.82, 45.0], [-2.72, 6.63, 45.0], [-1.82, 8.43, 45.0], [-3.53, 4.85, 42.87], [-2.62, 6.66, 42.87], [-1.72, 8.47, 42.87], [0.09, 7.56, 42.87], [-2.53, 6.69, 40.73], [-1.62, 8.5, 40.73], [0.18, 7.6, 40.73], [-3.43, 4.89, 40.73], [-1.53, 8.53, 38.6], [0.28, 7.63, 38.6], [-3.33, 4.92, 38.6], [-2.43, 6.73, 38.6], [0.38, 7.66, 36.47], [-3.23, 4.95, 36.47], [-2.33, 6.76, 36.47], [-1.43, 8.57, 36.47], [-3.14, 4.98, 34.34], [-2.23, 6.79, 34.34], [-1.33, 8.6, 34.34], [0.48, 7.7, 34.34], [-2.13, 6.82, 32.21], [-1.23, 8.63, 32.21], [0.58, 7.73, 32.21], [-3.04, 5.02, 32.21], [-1.13, 8.66, 30.08], [0.67, 7.76, 30.08], [-2.94, 5.05, 30.08], [-2.04, 6.86, 30.08], [0.77, 7.79, 27.94], [-2.84, 5.08, 27.94], [-1.94, 6.89, 27.94], [-1.03, 8.7, 27.94], [-2.74, 5.12, 25.81], [-1.84, 6.92, 25.81], [-0.03, 6.02, 25.81], [0.87, 7.83, 25.81], [-2.82, 11.11, 47.13], [-5.53, 5.69, 47.13], [-4.63, 7.5, 47.13], [-3.72, 9.31, 47.13], [-5.43, 5.72, 45.0], [-4.53, 7.53, 45.0], [-3.63, 9.34, 45.0], [-2.72, 11.15, 45.0], [-4.43, 7.56, 42.87], [-3.53, 9.37, 42.87], [-2.62, 11.18, 42.87], [-5.34, 5.76, 42.87], [-3.43, 9.4, 40.73], [-2.53, 11.21, 40.73], [-5.24, 5.79, 40.73], [-4.33, 7.6, 40.73], [-2.43, 11.24, 38.6], [-5.14, 5.82, 38.6], [-4.24, 7.63, 38.6], [-3.33, 9.44, 38.6], [-5.04, 5.86, 36.47], [-4.14, 7.66, 36.47], [-3.23, 9.47, 36.47], [-2.33, 11.28, 36.47], [-4.04, 7.7, 34.34], [-3.14, 9.5, 34.34], [-6.75, 6.79, 34.34], [-4.94, 5.89, 34.34], [-3.04, 9.53, 32.21], [-6.65, 6.82, 32.21], [-4.84, 5.92, 32.21], [-3.94, 7.73, 32.21], [-6.55, 6.86, 30.08], [-4.75, 5.95, 30.08], [-3.84, 7.76, 30.08], [-2.94, 9.57, 30.08], [-4.65, 5.99, 27.94], [-3.74, 7.79, 27.94], [-2.84, 9.6, 27.94], [-6.45, 6.89, 27.94], [-3.65, 7.83, 25.81], [-2.74, 9.63, 25.81], [-0.94, 8.73, 25.81], [-4.55, 6.02, 25.81], [-8.24, 9.31, 47.13], [-6.43, 8.4, 47.13], [-5.53, 10.21, 47.13], [-4.63, 12.02, 47.13], [-6.34, 8.43, 45.0], [-5.43, 10.24, 45.0], [-4.53, 12.05, 45.0], [-8.14, 9.34, 45.0], [-5.34, 10.27, 42.87], [-4.43, 12.08, 42.87], [-8.05, 9.37, 42.87], [-6.24, 8.47, 42.87], [-4.33, 12.11, 40.73], [-7.95, 9.4, 40.73], [-6.14, 8.5, 40.73], [-5.24, 10.31, 40.73], [-7.85, 9.44, 38.6], [-6.04, 8.53, 38.6], [-5.14, 10.34, 38.6], [-4.24, 12.15, 38.6], [-5.94, 8.57, 36.47], [-5.04, 10.37, 36.47], [-4.14, 12.18, 36.47], [-7.75, 9.47, 36.47], [-4.94, 10.41, 34.34], [-4.04, 12.21, 34.34], [-7.65, 9.5, 34.34], [-5.85, 8.6, 34.34], [-3.94, 12.24, 32.21], [-7.55, 9.53, 32.21], [-5.75, 8.63, 32.21], [-4.84, 10.44, 32.21], [-7.46, 9.57, 30.08], [-5.65, 8.66, 30.08], [-4.75, 10.47, 30.08], [-3.84, 12.28, 30.08], [-5.55, 8.7, 27.94], [-4.65, 10.5, 27.94], [-3.74, 12.31, 27.94], [-7.36, 9.6, 27.94], [-4.55, 10.54, 25.81], [-3.65, 12.34, 25.81], [-6.36, 6.92, 25.81], [-5.45, 8.73, 25.81]], "relaxed_positions_A": [[-2.26, 6.78, 6.63], [-4.51, 4.52, 6.64], [-4.51, 4.52, 9.77], [-2.26, 6.78, 9.76], [-2.26, 6.78, 12.98], [-4.52, 4.52, 12.98], [-4.52, 4.52, 16.17], [-2.26, 6.78, 16.17], [-2.23, 6.78, 19.35], [0.03, 9.04, 19.38], [-4.45, 4.53, 22.57], [-2.24, 6.76, 22.45], [-6.77, 6.78, 6.63], [-4.51, 9.04, 6.64], [-4.51, 9.04, 9.77], [-6.77, 6.78, 9.76], [-2.26, 11.29, 12.98], [-4.52, 9.03, 12.98], [-4.52, 9.03, 16.17], [-2.26, 11.29, 16.17], [-2.22, 11.31, 19.39], [-4.48, 9.05, 19.36], [-4.46, 9.06, 22.52], [-6.66, 6.82, 22.64], [-6.77, 11.29, 6.63], [-9.03, 9.04, 6.64], [0.0, 0.0, 9.77], [2.26, 2.26, 9.76], [2.26, 2.26, 12.98], [0.0, 0.0, 12.98], [0.0, 0.0, 16.17], [2.26, 2.26, 16.17], [2.29, 2.27, 19.35], [4.55, 4.52, 19.38], [-8.97, 9.05, 22.57], [2.27, 2.24, 22.45], [-2.26, 2.26, 6.63], [0.0, 4.52, 6.64], [0.0, 4.52, 9.77], [-2.26, 2.26, 9.76], [2.26, 6.78, 12.98], [0.0, 4.52, 12.98], [0.0, 4.52, 16.17], [2.26, 6.78, 16.17], [2.3, 6.79, 19.39], [0.04, 4.53, 19.36], [0.06, 4.55, 22.52], [-2.14, 2.3, 22.64], [-0.18, 2.96, 46.62], [1.62, 2.06, 46.62], [2.53, 3.86, 46.62], [-1.09, 1.15, 46.62], [1.72, 2.09, 44.49], [2.63, 3.89, 44.49], [-0.99, 1.18, 44.49], [-0.08, 2.99, 44.49], [2.72, 3.93, 42.36], [-0.89, 1.22, 42.36], [0.01, 3.02, 42.36], [1.82, 2.12, 42.36], [-0.79, 1.25, 40.23], [0.11, 3.06, 40.23], [1.92, 2.15, 40.23], [2.82, 3.96, 40.23], [0.21, 3.09, 38.1], [2.02, 2.19, 38.1], [2.92, 3.99, 38.1], [-0.69, 1.28, 38.1], [2.11, 2.22, 35.96], [3.02, 4.03, 35.96], [-0.6, 1.32, 35.96], [0.31, 3.12, 35.96], [3.12, 4.06, 33.83], [-0.5, 1.35, 33.83], [0.41, 3.15, 33.83], [-6.82, 11.29, 33.83], [-0.4, 1.38, 31.7], [0.5, 3.19, 31.7], [-6.72, 11.32, 31.7], [3.21, 4.09, 31.7], [0.61, 3.23, 29.64], [-6.62, 11.35, 29.66], [3.33, 4.13, 29.64], [-0.29, 1.42, 29.62], [-6.5, 11.39, 27.59], [3.41, 4.16, 27.55], [-0.2, 1.46, 27.51], [0.69, 3.25, 27.51], [3.48, 4.2, 25.6], [-0.09, 1.46, 25.41], [-7.25, 9.64, 25.53], [-6.4, 11.43, 25.6], [-1.09, 5.67, 46.62], [0.72, 4.77, 46.62], [1.62, 6.57, 46.62], [-1.99, 3.86, 46.62], [0.82, 4.8, 44.49], [1.72, 6.6, 44.49], [-1.89, 3.89, 44.49], [-0.99, 5.7, 44.49], [1.82, 6.64, 42.36], [-1.79, 3.93, 42.36], [-0.89, 5.73, 42.36], [0.92, 4.83, 42.36], [-1.7, 3.96, 40.23], [-0.79, 5.77, 40.23], [1.01, 4.86, 40.23], [1.92, 6.67, 40.23], [-0.69, 5.8, 38.1], [1.11, 4.9, 38.1], [2.02, 6.7, 38.1], [-1.6, 3.99, 38.1], [1.21, 4.93, 35.96], [2.11, 6.74, 35.96], [-1.5, 4.03, 35.96], [-0.6, 5.83, 35.96], [-2.3, 2.25, 33.83], [-1.4, 4.06, 33.83], [-0.5, 5.86, 33.83], [1.31, 4.96, 33.83], [-1.3, 4.09, 31.7], [-0.4, 5.9, 31.7], [1.41, 4.99, 31.7], [-2.21, 2.28, 31.7], [-0.29, 5.93, 29.63], [1.52, 5.03, 29.62], [-2.1, 2.32, 29.6], [-1.2, 4.13, 29.61], [1.63, 5.08, 27.52], [-2.0, 2.35, 27.49], [-1.1, 4.15, 27.5], [-0.2, 5.95, 27.53], [-1.92, 2.38, 25.2], [-0.97, 4.2, 25.38], [0.85, 3.25, 25.52], [1.7, 5.08, 25.42], [-1.99, 8.38, 46.62], [-0.18, 7.48, 46.62], [-3.8, 4.77, 46.62], [-2.89, 6.57, 46.62], [-0.08, 7.51, 44.49], [-3.7, 4.8, 44.49], [-2.8, 6.6, 44.49], [-1.89, 8.41, 44.49], [-3.6, 4.83, 42.36], [-2.7, 6.64, 42.36], [-1.79, 8.44, 42.36], [0.01, 7.54, 42.36], [-2.6, 6.67, 40.23], [-1.7, 8.48, 40.23], [0.11, 7.57, 40.23], [-3.5, 4.86, 40.23], [-1.6, 8.51, 38.1], [0.21, 7.61, 38.1], [-3.4, 4.9, 38.1], [-2.5, 6.7, 38.1], [0.31, 7.64, 35.96], [-3.31, 4.93, 35.96], [-2.4, 6.74, 35.96], [-1.5, 8.54, 35.96], [-3.21, 4.96, 33.83], [-2.3, 6.77, 33.83], [-1.4, 8.58, 33.83], [0.41, 7.67, 33.83], [-2.21, 6.8, 31.7], [-1.3, 8.61, 31.7], [0.5, 7.7, 31.7], [-3.11, 4.99, 31.7], [-1.18, 8.65, 29.64], [0.61, 7.74, 29.62], [-3.0, 5.03, 29.63], [-2.1, 6.84, 29.66], [0.73, 7.78, 27.49], [-2.92, 5.06, 27.51], [-1.98, 6.87, 27.59], [-1.11, 8.68, 27.55], [-2.74, 5.13, 25.53], [-1.88, 6.91, 25.6], [-0.08, 6.04, 25.56], [0.79, 7.84, 25.42], [-2.89, 11.09, 46.62], [-5.6, 5.67, 46.62], [-4.7, 7.48, 46.62], [-3.8, 9.28, 46.62], [-5.51, 5.7, 44.49], [-4.6, 7.51, 44.49], [-3.7, 9.32, 44.49], [-2.8, 11.12, 44.49], [-4.5, 7.54, 42.36], [-3.6, 9.35, 42.36], [-2.7, 11.15, 42.36], [-5.41, 5.73, 42.36], [-3.5, 9.38, 40.23], [-2.6, 11.19, 40.23], [-5.31, 5.77, 40.23], [-4.41, 7.57, 40.23], [-2.5, 11.22, 38.1], [-5.21, 5.8, 38.1], [-4.31, 7.61, 38.1], [-3.4, 9.41, 38.1], [-5.11, 5.83, 35.96], [-4.21, 7.64, 35.96], [-3.31, 9.45, 35.96], [-2.4, 11.25, 35.96], [-4.11, 7.67, 33.83], [-3.21, 9.48, 33.83], [-6.82, 6.77, 33.83], [-5.01, 5.86, 33.83], [-3.11, 9.51, 31.7], [-6.72, 6.8, 31.7], [-4.92, 5.9, 31.7], [-4.01, 7.7, 31.7], [-6.62, 6.84, 29.6], [-4.81, 5.94, 29.62], [-3.91, 7.74, 29.64], [-3.0, 9.54, 29.62], [-4.71, 5.97, 27.51], [-3.82, 7.77, 27.51], [-2.89, 9.6, 27.52], [-6.52, 6.87, 27.49], [-3.67, 7.77, 25.52], [-2.82, 9.6, 25.42], [-1.04, 8.72, 25.6], [-4.61, 5.98, 25.41], [-8.31, 9.28, 46.62], [-6.51, 8.38, 46.62], [-5.6, 10.19, 46.62], [-4.7, 11.99, 46.62], [-6.41, 8.41, 44.49], [-5.51, 10.22, 44.49], [-4.6, 12.03, 44.49], [-8.22, 9.32, 44.49], [-5.41, 10.25, 42.36], [-4.5, 12.06, 42.36], [-8.12, 9.35, 42.36], [-6.31, 8.44, 42.36], [-4.41, 12.09, 40.23], [-8.02, 9.38, 40.23], [-6.21, 8.48, 40.23], [-5.31, 10.28, 40.23], [-7.92, 9.41, 38.1], [-6.11, 8.51, 38.1], [-5.21, 10.32, 38.1], [-4.31, 12.12, 38.1], [-6.02, 8.54, 35.96], [-5.11, 10.35, 35.96], [-4.21, 12.16, 35.96], [-7.82, 9.45, 35.96], [-5.01, 10.38, 33.83], [-4.11, 12.19, 33.83], [-7.72, 9.48, 33.83], [-5.92, 8.58, 33.83], [-4.01, 12.22, 31.7], [-7.63, 9.51, 31.7], [-5.82, 8.61, 31.7], [-4.92, 10.41, 31.7], [-7.52, 9.54, 29.63], [-5.71, 8.64, 29.61], [-4.8, 10.45, 29.63], [-3.9, 12.26, 29.62], [-5.61, 8.66, 27.5], [-4.71, 10.47, 27.53], [-3.78, 12.29, 27.49], [-7.44, 9.58, 27.51], [-4.59, 10.55, 25.56], [-3.73, 12.36, 25.42], [-6.44, 6.9, 25.2], [-5.49, 8.72, 25.38]], "largest_force_eV_per_A": 0.049}, "notes_on_the_results": {"warnings": ["Alone, the slab of CrN has states deep in its gap, as a face that isn't fully reconstructed does. Its bare levels, the dipole and the work may therefore be far from a real surface's, and so may the line-up where the crystals hardly bond.", "The joined cell has next to no gap in r²SCAN, so the offsets depend on how the states there are filled."]}, "run_times": ["structure search with the learned potential PET-MAD and D3 (268 atoms): 118 s on 16 vCPUs (AMD EPYC).", "r²SCAN+rVV10 potentials and edges of a bulk crystal in our DFT code, 2 runs (2 to 4 atoms): 5 s each on 16 vCPUs (AMD EPYC).", "HSE06 band edges of a bulk crystal in our DFT code, 2 runs (2 to 4 atoms): 8 to 26 s each on 16 vCPUs (AMD EPYC, Intel Xeon).", "r²SCAN+rVV10 relaxation of a slab in our DFT code, 2 runs (220 to 268 atoms): 464 to 3,784 s each on 60 vCPUs (Intel Xeon).", "r²SCAN+rVV10 single point of a slab in our DFT code, 2 runs (220 to 268 atoms): 75 to 556 s each on 60 vCPUs (Intel Xeon).", "r²SCAN+rVV10 relaxation of a slab in our DFT code (48 atoms): 80 s on 16 vCPUs (Intel Xeon).", "r²SCAN+rVV10 single point of a slab in our DFT code (48 atoms): 34 s on 16 vCPUs (Intel Xeon)."]}